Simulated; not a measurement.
{"series": "Adsorption of compounds of Hf on hydroxylated α-Al₂O₃(0001), with 15.3 bridging OH per nm²", "what_changes": "the ligands", "about": "These values are gathered from the members' own records, and the series may have further members that aren't given here. A pair of members is compared in the methods that have both. The methods disagree on it if two put it in opposite orders, each by more than any stated margin, and it's otherwise too close to tell if one is within that margin. Signs are counted likewise. A percentage is null where the mean size is within the margin. Agreement between methods doesn't show that they're right.", "quantities": [{"quantity": "adsorption energy, in eV", "methods_and_checks": ["Plane-wave PAW DFT, with one adsorbate in a periodic slab's cell. A learned potential proposed the poses, r²SCAN+rVV10 relaxed the best, and the other functionals took its lowest structure, which they relaxed again on metals and left as it was elsewhere, so another form may be lower in them. Each value is for the lowest structure found in which the adsorbate stays whole, counted from the clean slab and the free adsorbate, and is negative for binding. A member that reacted in every start, or in effect in its lowest structure, is missing. Reactions weren't searched for and no barrier was calculated, so a member with no remark on a lower product may be only metastable too. Members can also differ in their cell, as each one's coverage shows, and unlike surfaces in their slab's thickness and in how fully they're ended."], "members": [{"member": "HfF4", "note": "0.7 per nm²; Hf bonded to the surface's O at 2.37 Å, hydrogen-bonded; its class is unchecked against measurements", "r²SCAN+rVV10": -2.5, "rev-vdW-DF2": -2.07, "RPBE-D3": -1.75, "HSE06-D3": -2.49, "ωB97M-V": -2.46}, {"member": "HfCl4", "note": "0.7 per nm²; Hf bonded to the surface's O at 2.20 Å, hydrogen-bonded; its class is unchecked against measurements", "r²SCAN+rVV10": -2.66, "rev-vdW-DF2": -2.36, "RPBE-D3": -2.19, "HSE06-D3": -2.93, "ωB97M-V": -2.86}, {"member": "HfBr4", "note": "0.7 per nm²; Hf bonded to the surface's O at 2.21 Å, hydrogen-bonded; its class is unchecked against measurements", "r²SCAN+rVV10": -2.73, "rev-vdW-DF2": -2.42, "RPBE-D3": -2.32, "HSE06-D3": -3.15, "ωB97M-V": -2.97}, {"member": "HfI4", "note": "0.7 per nm²; Hf bonded to the surface's O at 2.21 Å, hydrogen-bonded; its class is unchecked against measurements", "r²SCAN+rVV10": -2.79, "rev-vdW-DF2": -2.52, "RPBE-D3": -2.45, "HSE06-D3": -3.44, "ωB97M-V": -3.14}, {"member": "Hf(OMe)4", "note": "0.7 per nm²; Hf bonded to the surface's O at 2.38 Å, hydrogen-bonded; counted from the monomer, though its vapour can be largely dimers; its class is unchecked against measurements", "r²SCAN+rVV10": -1.89, "rev-vdW-DF2": -1.57, "RPBE-D3": -1.47, "HSE06-D3": -1.86, "ωB97M-V": -1.83}, {"member": "HfCp2Cl2", "note": "0.7 per nm²; hydrogen-bonded; its class is unchecked against measurements", "r²SCAN+rVV10": -0.99, "rev-vdW-DF2": -0.86, "RPBE-D3": -1.02, "HSE06-D3": -1.17, "ωB97M-V": -1.08}, {"member": "HfCp2Me2", "note": "0.7 per nm²; no bond to the surface; its class is unchecked against measurements", "r²SCAN+rVV10": -0.92, "rev-vdW-DF2": -0.79, "RPBE-D3": -0.95, "HSE06-D3": -1.06, "ωB97M-V": -1.0}, {"member": "Hf(OEt)4", "note": "0.7 per nm²; Hf bonded to the surface's O at 2.29 Å, hydrogen-bonded; counted from the monomer, though its vapour can be largely dimers; its class is unchecked against measurements", "r²SCAN+rVV10": -2.02, "rev-vdW-DF2": -1.77, "RPBE-D3": -1.86, "HSE06-D3": -2.1, "ωB97M-V": -2.07}, {"member": "Hf(MeCp)2Me(OMe)", "note": "0.7 per nm²; hydrogen-bonded; its class is unchecked against measurements", "r²SCAN+rVV10": -1.04, "rev-vdW-DF2": -0.88, "RPBE-D3": -1.1, "HSE06-D3": -1.18, "ωB97M-V": -1.15}, {"member": "Hf(OiPr)4", "note": "0.7 per nm²; Hf bonded to the surface's O at 2.29 Å, hydrogen-bonded; counted from the monomer, though its vapour can be largely dimers; its class is unchecked against measurements", "r²SCAN+rVV10": -2.22, "rev-vdW-DF2": -1.92, "RPBE-D3": -2.09, "HSE06-D3": -2.31, "ωB97M-V": -2.34}, {"member": "Hf(NEtMe)4", "note": "0.7 per nm²; Hf bonded to the surface's O at 2.48 Å, hydrogen-bonded; its class is unchecked against measurements", "r²SCAN+rVV10": -1.3, "rev-vdW-DF2": -1.06, "RPBE-D3": -1.36, "HSE06-D3": -1.44, "ωB97M-V": -1.35}, {"member": "Hf(OtBu)4", "note": "0.7 per nm²; Hf bonded to the surface's O at 2.14 Å, hydrogen-bonded; its class is unchecked against measurements", "r²SCAN+rVV10": -1.79, "rev-vdW-DF2": -1.46, "RPBE-D3": -1.7, "HSE06-D3": -1.93, "ωB97M-V": -2.03}, {"member": "Hf(NEt2)4", "note": "0.7 per nm²; no bond to the surface; its class is unchecked against measurements", "r²SCAN+rVV10": -1.26, "rev-vdW-DF2": -1.05, "RPBE-D3": -1.35, "HSE06-D3": -1.41, "ωB97M-V": -1.4}], "agreement": {"margin": 0.05, "all methods": {"on_each_member's_sign": {"agree": 13, "disagree": 0}, "on_each_pair's_order": {"agree": 71, "disagree": 3, "too_close_to_tell": 4}}, "rev-vdW-DF2 against r²SCAN+rVV10": {"on_each_member's_sign": {"agree": 13, "disagree": 0}, "on_each_pair's_order": {"agree": 76, "disagree": 0, "too_close_to_tell": 2}, "mean_difference": 0.26, "mean_absolute_difference_as_percent_of_the_mean_size": 14.0, "mean_absolute_difference_in_changes_between_members_as_percent_of_their_mean_size": 12.1}, "RPBE-D3 against r²SCAN+rVV10": {"on_each_member's_sign": {"agree": 13, "disagree": 0}, "on_each_pair's_order": {"agree": 72, "disagree": 3, "too_close_to_tell": 3}, "mean_difference": 0.192, "mean_absolute_difference_as_percent_of_the_mean_size": 12.6, "mean_absolute_difference_in_changes_between_members_as_percent_of_their_mean_size": 36.5}, "HSE06-D3 against r²SCAN+rVV10": {"on_each_member's_sign": {"agree": 13, "disagree": 0}, "on_each_pair's_order": {"agree": 75, "disagree": 1, "too_close_to_tell": 2}, "mean_difference": -0.182, "mean_absolute_difference_as_percent_of_the_mean_size": 10.1, "mean_absolute_difference_in_changes_between_members_as_percent_of_their_mean_size": 22.6}, "ωB97M-V against r²SCAN+rVV10": {"on_each_member's_sign": {"agree": 13, "disagree": 0}, "on_each_pair's_order": {"agree": 74, "disagree": 1, "too_close_to_tell": 3}, "mean_difference": -0.121, "mean_absolute_difference_as_percent_of_the_mean_size": 7.3, "mean_absolute_difference_in_changes_between_members_as_percent_of_their_mean_size": 16.2}}}]}